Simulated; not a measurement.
{"formula": "SrPt2P3", "space_group": "P2_1/c", "property": "orbital make-up of the electronic states", "method": {"name": "r²SCAN, with Löwdin's projections of the states", "program": "our DFT code", "known_error": "In our tests on 61 crystals, our DFT code and VASP agreed within 0.05 eV on a centre and 1 point on a share nine times in ten, but another choice of orbitals often changes a share by 10 to 60% of itself, and typically moves a centre by 0.1 eV, or by 0.3 for an early metal's d and 0.7 for a metal's p."}, "notes": ["Our DFT code projects the states on free atoms' orbitals, made orthogonal by Löwdin's method, and our own script averages over energy, so counts and shares are approximate.", "A shell's centre is the mean energy of the middle 80% of its filled states, over all its element's atoms, and its marks are the means around their 10% and 90% points. Its count includes its share of the bonds, so a formally empty shell has one too.", "Energies are from the valence-band top, and states are counted down to −12 eV, or −17 for P 3p. A shell may have gaps between its marks, so its centre is a mean and needn't be a level. Weight in a distant band can pull a mark far out, and the centre too.", "The shares of the highest filled and the lowest empty state are means over any states that are degenerate with them. Those within 0.3 eV can differ, since a flatter band nearby can outweigh that state.", "The rest of the states lies in shells that aren't named, such as most elements' outer s, or in no orbital, as between the atoms. Most metals' empty p shells aren't projected on, so their neighbours' counts and shares take in part of that weight.", "The empty d shell of Sr is projected on for the shares, and not for the counts.", "The d shell of Sr is wide enough to take in part of the neighbours' states, so its weight in the filled states can be too high.", "These states are calculated without spin–orbit coupling, which would split Pt 5d."], "caution": "The crystal's structure or ground state is in some doubt; see the notes after the results.", "structure": {"cell": {"a": 8.091, "b": 5.827, "c": 11.401, "beta": 103.5}, "sites": [["Sr", "4e", 0.2358, 0.1282, 0.3585], ["Pt", "2a", 0, 0, 0], ["Pt", "2b", 0.5, 0, 0], ["Pt", "4e", 0.337, 0.511, 0.1613], ["P", "4e", 0.0624, 0.1221, 0.5729], ["P", "4e", 0.2719, 0.6196, 0.5909], ["P", "4e", 0.4535, 0.1473, 0.1794]], "relaxed_in": "r²SCAN", "starting_structure": "a guess, made by putting other elements into another crystal's structure, and relaxing or resizing it with learned potentials"}, "values": {"filled_shells": {"Pt 5d": {"electrons_per_atom": 8.9, "centre_eV": -3.65, "lower_mark_eV": -6.2, "upper_mark_eV": -1.9}, "P 3p": {"electrons_per_atom": 3.7, "centre_eV": -3.88, "lower_mark_eV": -7.7, "upper_mark_eV": -0.8}}, "shares_within_0.3_eV_of_the_valence_band_top_percent": {"P 3p": 55, "Pt 5d": 25, "Sr 4d": 11, "the rest": 8}, "shares_within_0.3_eV_of_the_conduction_band_bottom_percent": {"P 3p": 37, "Sr 4d": 23, "Pt 5d": 19, "the rest": 21}, "shares_of_the_highest_filled_state_percent": {"P 3p": 58, "Pt 5d": 26, "Sr 4d": 8, "the rest": 7}, "shares_of_the_lowest_empty_state_percent": {"P 3p": 38, "Sr 4d": 28, "Pt 5d": 16, "the rest": 18}}, "ground_state": {"method": "r²SCAN", "program": "our DFT code", "energy_above_hull_meV_per_atom": 38, "magnetic_order": "none"}, "notes_on_the_results": {"notes": ["The remaining notes are on the crystal's structure and ground state.", "The crystal's relaxation moved far from the starting structure.", "In r²SCAN, a gap as narrow as this crystal's is often half the real one, or less."]}, "run_times": {"this_property": ["Our DFT code, r²SCAN single point with density of states, 2 runs (24 atoms, 60 k-points, 350-point k-mesh for the density of states): 2.1 to 2.2 min each on 16 vCPUs (Intel Xeon).", "Of these, the runs added for the analysis of the shells (methods run: r²SCAN) used 33 vCPU-minutes.", "Of these, the runs added for the analysis of the band edges (methods run: r²SCAN) used 35 vCPU-minutes.", "A calculation may also rest on runs that weren't added for it."]}}